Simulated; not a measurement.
{"property": "local vibrational modes of a defect", "host": "rutile GeO₂", "formula": "GeO2", "defect": "As on a site of Ge paired with an interstitial H", "symbol": "As_Ge–H_i", "charge": "0", "space_group_of_the_host": "P4_2/mnm", "series": ["Local modes of an interstitial H paired with another defect, in rutile GeO₂", "Local modes of As_Ge–H_i in rutile GeO₂, by charge", "Local modes of As_Ge–H_i(0) across hosts"], "method": "Every value is calculated by DFT, and not measured, in the plane-wave PAW program VASP 6.6.1, and is in the meta-GGA r²SCAN unless it's under another method's name. The cell has 84 sites, on the lattice of r²SCAN in our DFT code, with one mean-value k-point, a cutoff of 500 eV and the PAW files As_GW, Ge_d, H_GW and O_GW_new. Each run began with a rough one in PBEsol. The form and spin that it starts from were the lowest at this charge in HSE06, in a search of many sites, shapes and spins in our DFT code, on an earlier build, in which this charge is stable for some Fermi levels. That leaves out states whose carrier spreads into the host's bands. Such a search misses a lower form in about 4% of cases. r²SCAN relaxed that start, and moved the light atom (H#1) by ±0.02 Å along three axes. The other force constants began as the perfect supercell's in r²SCAN, with guessed springs for new bonds. Those that a local mode needs were then calculated, by further moves along it, until at least 95% of it lay along calculated moves. That analysis is by our own code. To compare methods, the screened hybrid HSE06 and the GGAs PBEsol and RPBE were each set to relax the defect in that cell, and to move it there along the highest of those modes, up to three (only the highest of a degenerate set), allowing for a small change in their shape. All keep that one lattice. Each method's own would change its values. A stretch's anharmonic levels solve Schrödinger's equation on r²SCAN's curve along that mode alone. That leaves out its coupling to bends, rotation and the neighbours' own motion, which matters most for H between two atoms or in a strong hydrogen bond. There is no dispersion term, spin–orbit coupling, temperature or zero-point expansion of the lattice.", "lab_check": "For modes of H, r²SCAN passed a check against 43 measured lines, mostly stretches, in Si, Ge, III–V and II–VI compounds and oxides. Taking the anharmonic fundamental where one is given, it was 3.3% off on average and 12% at worst, and its changes between defects in one host were 15% off, with the right sign in all 61 that were over 3%. Ten of those stretches have only a harmonic value, which was 5% too high on average. With the same anharmonic shifts, HSE06 was about 4% off (mostly too high), PBEsol 6% (mostly too low) and RPBE 3%. Over both H and heavier atoms, 45 isotope shifts were 4.6% off. Most of the measured lines were read in abstracts, reviews and tables, and no mode in a gap of the host's bands was among them.", "known_error": "In 95 defects in oxides, nitrides and other crystals with wide gaps, a cell of about twice this size changed local modes by 0.5% on average and 2.6% at most, but for one that relaxed otherwise. A 2×2×2 k-mesh changed those of about 120 defects by 0.2% on average and 3% at most. Harder PAW files at 950 eV changed 115 defects' modes by 0.5% on average and 7% at most. Moving every atom changed three defects' by at most 0.2%. A mode near a band's edge can count as local in one cell and not in another, and one can be missed if it's weakly localised, above all in a gap, or if it lies mostly on a displaced neighbour. Under 1,000 cm⁻¹ HSE06's values, which come from its forces, are now and then rough. ", "definitions": "A local mode here lies outside the perfect crystal's phonon bands (over 1% above their top, or in a gap and 2.5% clear of them), and has at least 30% of its kinetic energy on the light atoms and their neighbours. The defect's other atoms may have modes of their own, which are given apart, and only where they were calculated and lie over 2% above the bands. The point group is that of the atoms within about 3 Å of the defect, to 0.05 Å. Modes that it makes degenerate are given as one, at their mean, since the cell's shape and its k-points can split them, and can lower the point group too. Wavenumbers are harmonic unless they're called anharmonic, and are for each element's commonest isotope. Whether a mode shows in infrared absorption or Raman scattering isn't calculated. A light atom's force constants and own wavenumbers are with every other atom held, along its three principal axes, and aren't lines of a spectrum. Its quartiles are those of the wavenumbers among which its kinetic energy along that axis is shared once all atoms move. Inside the host's bands these are rough, since they rest mostly on the perfect crystal's force constants, and are no sharp lines. A small v is a vacancy.", "notes": ["The perfect host's force constants were calculated with the PAW file Ge_d_GW in place of Ge_d."], "structure_in_r²SCAN": {"shape": "One As lies on a 6-fold site of Ge, with 6 O at 1.86 to 2.31 Å. One H lies between the sites, with 1 O at 0.98 Å. Those two atoms are 2.57 Å apart.", "point_group": "C1", "atoms_Å": {"H#1": "0.000 0.000 0.000", "O#2": "-0.714 -0.670 0.067", "As#3": "-1.881 0.141 -1.750", "O#4": "1.650 0.938 -0.179"}, "largest_force_left_eV/Å": 0.008}, "electrons_in_r²SCAN": {"net_spin_μB": 0, "least_gap_within_one_spin_at_the_k_point_eV": 1.99, "energies_of_other_net_spins_above_it_unrelaxed_eV": {"2 μB": 2.22}}, "top_of_the_host's_phonon_bands_in_r²SCAN": "864 cm⁻¹, from the force constants of a perfect cell of 144 sites. Those lack the long-range field of the longest longitudinal optical waves, which may lie higher, or in a gap. Without that field a gap among the optical bands can also close, and a mode in it then isn't listed.", "local_modes": [{"r²SCAN_wavenumber_cm⁻¹": 3413, "degeneracy": 1, "lies": "295% above the host's phonon bands", "motion": "It mainly stretches O#2–H#1.", "shares_of_its_kinetic_energy": {"H#1": 0.94, "O#2": 0.06}, "moves_for_a_longest_of_1": {"H#1": "0.70 0.71 -0.07", "O#2": "-0.04 -0.04 0.01"}, "changes_of_bonds_with_those_moves": {"H#1–O#2": 1.06}, "direction_of_H#1's_move": "86° from the c axis", "isotopes_in_r²SCAN": [{"change": "D in place of H at H#1", "wavenumber_cm⁻¹": 2484, "shift_cm⁻¹": -929.1, "ratio_of_H's_to_D's": 1.374}, {"change": "¹⁸O in place of ¹⁶O at O#2", "wavenumber_cm⁻¹": 3402, "shift_cm⁻¹": -10.9}], "anharmonic_in_r²SCAN": {"fundamental_cm⁻¹": 3176, "change_from_the_harmonic_%": -7.0, "first_overtone_cm⁻¹": 6086, "fundamental_with_D_cm⁻¹": 2361, "ratio_of_H's_to_D's": 1.345, "change_in_O#2–H#1_in_Å_and_energy_in_eV": ["-0.260 2.896", "-0.130 0.484", "0.000 0.000", "0.130 0.248", "0.260 0.723", "0.389 1.186", "0.519 1.541"], "notes": ["Of the terms that are left out, the neighbours' giving way to its mean pull would by itself lower it by roughly 3%."]}, "by_method_cm⁻¹": {"r²SCAN": 3413, "HSE06": 3506, "PBEsol": 3102, "RPBE": 3261}, "methods'_range_as_%_of_their_mean": 12.2}, {"r²SCAN_wavenumber_cm⁻¹": 1316, "degeneracy": 1, "lies": "52% above the host's phonon bands", "motion": "H#1 moves across its bond to O#2: a bend, or wag.", "shares_of_its_kinetic_energy": {"H#1": 0.95, "O#2": 0.04}, "moves_for_a_longest_of_1": {"H#1": "0.67 -0.71 -0.24"}, "direction_of_H#1's_move": "76° from the c axis", "isotopes_in_r²SCAN": [{"change": "D in place of H at H#1", "wavenumber_cm⁻¹": 962, "shift_cm⁻¹": -354.7, "ratio_of_H's_to_D's": 1.369}, {"change": "¹⁸O in place of ¹⁶O at O#2", "wavenumber_cm⁻¹": 1314, "shift_cm⁻¹": -2.6}], "by_method_cm⁻¹": {"r²SCAN": 1316, "HSE06": 1314, "PBEsol": 1271, "RPBE": 1282}, "methods'_range_as_%_of_their_mean": 3.5}], "light_atoms_in_r²SCAN": [{"atom": "H#1", "neighbours_Å": {"O#2": 0.981}, "nearest_N_O_or_F_that_it_faces": "O#4, at 1.91 Å from it and 2.87 Å from O#2, with an angle of 166° at the H", "principal_axes": [{"axis": "-0.70 -0.71 0.07", "force_constant_eV/Å²": 40.7, "own_wavenumber_cm⁻¹": 3314, "quartiles_cm⁻¹": [3410, 3410, 3410]}, {"axis": "-0.68 0.69 0.24", "force_constant_eV/Å²": 6.17, "own_wavenumber_cm⁻¹": 1290, "quartiles_cm⁻¹": [1320, 1320, 1320]}, {"axis": "0.22 -0.12 0.97", "force_constant_eV/Å²": 1.84, "own_wavenumber_cm⁻¹": 705, "quartiles_cm⁻¹": [640, 730, 780]}], "harmonic_zero_point_energy_saved_by_D_meV": 94}], "bonds_by_method_Å": {"H#1–O#2": {"r²SCAN": 0.981, "HSE06": 0.976, "PBEsol": 1.006, "RPBE": 0.991}, "H#1···O#4": {"r²SCAN": 1.906, "HSE06": 1.921, "PBEsol": 1.825, "RPBE": 1.858}}, "host_crystal": {"primitive_cell_Å": ["0.0000 0.0000 2.8701", "4.4116 0.0000 0.0000", "0.0000 4.4116 0.0000"], "supercell_matrices": {"84 sites": [[3, -1, 0], [0, -2, -1], [-1, 1, -2]]}}, "run_times": ["r²SCAN relaxation, force constants and local modes, in VASP, in the small cell (85 atoms): 2,712 s on 16 vCPUs (Intel Xeon).", "HSE06 relaxation and displacements, in VASP, in the small cell (85 atoms): 1,930 s on 32 vCPUs (AMD EPYC).", "PBEsol relaxation and displacements, in VASP, in the small cell (85 atoms): 562 s on 16 vCPUs (Intel Xeon).", "RPBE relaxation and displacements, in VASP, in the small cell (85 atoms): 806 s on 16 vCPUs (Intel Xeon).", "r²SCAN single point at another spin, in VASP, in the small cell (85 atoms): 205 s on 16 vCPUs (AMD EPYC)."]}